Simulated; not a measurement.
{"series": "Selective deposition: Ru(tmm)(CO)₃ [tricarbonyl(trimethylenemethane)ruthenium] on a layer of each inhibitor on amorphous HfO₂ with 6.7 OH per nm²", "what_changes": "the inhibitor", "about": "These values are gathered from the members' own records, and the series may have further members that aren't given here. A pair of members is compared in the methods that have both. The methods disagree on it if two put it in opposite orders, each by more than any stated margin, and it's otherwise too close to tell if one is within that margin. Signs are counted likewise. A percentage is null where the mean size is within the margin. Agreement between methods doesn't show that they're right.", "quantities": [{"quantity": "the whole precursor's adsorption energy on the full layer, in eV", "methods_and_checks": ["Plane-wave PAW DFT on slabs in the DFT code. Learned potentials proposed the structures, r²SCAN+rVV10 converged them, and any other method is a single point on those. Energies have no zero-point terms. Each member has the fastest of its searched reactions, by transition-state theory at 250 °C and 10 Pa, so the sort can change along the series. A product can fall back until its by-product leaves, or until a further step uses it up, which is assumed to take a second. An H atom that splits off an arriving molecule on a metal is assumed not to return. The layer is one packing in a small periodic cell, on an ideal slab, and a missing molecule repeats in every cell. A real layer has a range of gaps, and boundaries and dirt, and can spread aside to make room. A co-reactant can also change it, as by hydrolysing a silane's remaining ligands. So these numbers don't say whether a real film grows. No barrier in a layer has been checked against a measurement. Forty cases on layers were searched again, from another seed and with twice the effort. In r²SCAN+rVV10, 76 bound states moved by 0.06 eV on average (5% of the binding), and three were lower by 0.2 to 0.9 eV. 126 reactions' tops moved by 0.15 eV (13% of their mean distance from the gas's level): 12 were lower by 0.2 to 1.3 eV, and 14 higher by 0.2 to 1.0. So the fastest rate at 250 °C moved over a hundredfold on 17 of 75 faces. Both searches share their potentials and their rules for sites, and can miss the same path. These are calculated steps on ideal slabs, and no forecast of whether or where a film grows, even where the methods agree. A rule that we built on such steps called 22 of 50 published cases of selective deposition rightly (44%), where always saying “no selectivity” gets 25."], "members": [{"member": "AcOH [acetic acid]", "r²SCAN+rVV10": -0.64, "rev-vdW-DF2": -0.57, "optB88-vdW": -0.82, "HSE06-D3(BJ)": -0.65, "ωB97M-V": -0.69}, {"member": "BuSH [butanethiol]", "r²SCAN+rVV10": -0.7, "rev-vdW-DF2": -0.55, "optB88-vdW": -0.84, "HSE06-D3(BJ)": -0.7, "ωB97M-V": -0.79}, {"member": "EtOH [ethanol]", "r²SCAN+rVV10": -0.58, "rev-vdW-DF2": -0.51, "optB88-vdW": -0.78, "HSE06-D3(BJ)": -0.63, "ωB97M-V": -0.65}, {"member": "Hacac [acetylacetone (enol)]", "r²SCAN+rVV10": -0.55, "rev-vdW-DF2": -0.47, "optB88-vdW": -0.72, "HSE06-D3(BJ)": -0.58}, {"member": "Si(nPr)(OMe)₃ [trimethoxy(propyl)silane]", "r²SCAN+rVV10": -0.54, "rev-vdW-DF2": -0.43, "optB88-vdW": -0.67, "HSE06-D3(BJ)": -0.51, "ωB97M-V": -0.59}, {"member": "SiMe₂(NMe₂)₂ [bis(dimethylamino)dimethylsilane]", "r²SCAN+rVV10": -0.54, "rev-vdW-DF2": -0.39, "optB88-vdW": -0.7, "ωB97M-V": -0.63}, {"member": "SiMe₃(NMe₂) [(dimethylamino)trimethylsilane]", "r²SCAN+rVV10": -0.72, "rev-vdW-DF2": -0.56, "optB88-vdW": -0.9, "HSE06-D3(BJ)": -0.77, "ωB97M-V": -0.82}, {"member": "aniline", "r²SCAN+rVV10": -0.49, "rev-vdW-DF2": -0.43, "optB88-vdW": -0.63, "HSE06-D3(BJ)": -0.54, "ωB97M-V": -0.53}]}, {"quantity": "the energy of the fastest reaction's top on the full layer, from the reactants, in eV", "methods_and_checks": ["Plane-wave PAW DFT on slabs in the DFT code. Learned potentials proposed the structures, r²SCAN+rVV10 converged them, and any other method is a single point on those. Energies have no zero-point terms. Each member has the fastest of its searched reactions, by transition-state theory at 250 °C and 10 Pa, so the sort can change along the series. A product can fall back until its by-product leaves, or until a further step uses it up, which is assumed to take a second. An H atom that splits off an arriving molecule on a metal is assumed not to return. The layer is one packing in a small periodic cell, on an ideal slab, and a missing molecule repeats in every cell. A real layer has a range of gaps, and boundaries and dirt, and can spread aside to make room. A co-reactant can also change it, as by hydrolysing a silane's remaining ligands. So these numbers don't say whether a real film grows. No barrier in a layer has been checked against a measurement. Forty cases on layers were searched again, from another seed and with twice the effort. In r²SCAN+rVV10, 76 bound states moved by 0.06 eV on average (5% of the binding), and three were lower by 0.2 to 0.9 eV. 126 reactions' tops moved by 0.15 eV (13% of their mean distance from the gas's level): 12 were lower by 0.2 to 1.3 eV, and 14 higher by 0.2 to 1.0. So the fastest rate at 250 °C moved over a hundredfold on 17 of 75 faces. Both searches share their potentials and their rules for sites, and can miss the same path. These are calculated steps on ideal slabs, and no forecast of whether or where a film grows, even where the methods agree. A rule that we built on such steps called 22 of 50 published cases of selective deposition rightly (44%), where always saying “no selectivity” gets 25."], "members": [{"member": "AcOH [acetic acid]", "note": "[C₂H₃O₂]* + Ru(tmm)(CO)₃ → [C₂H₃O₂]Ru(tmm)(CO)₂* + CO, where the inhibitor's group is in square brackets.", "r²SCAN+rVV10": 1.29, "rev-vdW-DF2": 1.34, "optB88-vdW": 1.08, "HSE06-D3(BJ)": 1.32, "ωB97M-V": 1.19}, {"member": "BuSH [butanethiol]", "note": "[C₄H₉S]* + Ru(tmm)(CO)₃ → [C₄H₉S]Ru(tmm)(CO)₂* + CO, where the inhibitor's group is in square brackets.", "r²SCAN+rVV10": 1.0, "rev-vdW-DF2": 1.12, "optB88-vdW": 0.76, "HSE06-D3(BJ)": 1.04, "ωB97M-V": 0.85}, {"member": "Hacac [acetylacetone (enol)]", "note": "[C₅H₇O₂]* + Ru(tmm)(CO)₃ → [C₅H₇O₂]Ru(tmm)(CO)₂* + CO, where the inhibitor's group is in square brackets. Somewhere on its path other bonds changed too, or an inhibitor was pushed up.", "r²SCAN+rVV10": 1.82, "rev-vdW-DF2": 1.87, "optB88-vdW": 1.48, "HSE06-D3(BJ)": 1.72, "ωB97M-V": 1.55}, {"member": "Si(nPr)(OMe)₃ [trimethoxy(propyl)silane]", "note": "[C₅H₁₃O₂Si]* + Ru(tmm)(CO)₃ → [C₅H₁₃O₂Si]Ru(tmm)(CO)₂* + CO, where the inhibitor's group is in square brackets.", "r²SCAN+rVV10": 1.32, "rev-vdW-DF2": 1.42, "optB88-vdW": 1.07, "HSE06-D3(BJ)": 1.37, "ωB97M-V": 1.08}, {"member": "SiMe₂(NMe₂)₂ [bis(dimethylamino)dimethylsilane]", "note": "Ru(tmm)(CO)₃ → Ru(tmm)(CO)₂* + CO.", "r²SCAN+rVV10": 1.48, "rev-vdW-DF2": 1.72, "optB88-vdW": 1.26, "HSE06-D3(BJ)": 1.38, "ωB97M-V": 1.06}, {"member": "SiMe₃(NMe₂) [(dimethylamino)trimethylsilane]", "note": "O–H* + Ru(tmm)(CO)₃ → O–Ru(CO)₃(tmm·H)*. Its top is a constrained structure, and no saddle.", "rev-vdW-DF2": 1.74, "optB88-vdW": 1.32, "HSE06-D3(BJ)": 1.52, "ωB97M-V": 1.52}, {"member": "aniline", "note": "Ru(tmm)(CO)₃ → Ru(tmm)(CO)₂* + CO. Its top is a constrained structure, and no saddle. Somewhere on its path other bonds changed too, or an inhibitor was pushed up.", "r²SCAN+rVV10": 3.02, "rev-vdW-DF2": 3.12, "optB88-vdW": 2.71, "HSE06-D3(BJ)": 3.2, "ωB97M-V": 2.77}]}, {"quantity": "the whole precursor's adsorption energy on the layer with one molecule missing, in eV", "methods_and_checks": ["Plane-wave PAW DFT on slabs in the DFT code. Learned potentials proposed the structures, r²SCAN+rVV10 converged them, and any other method is a single point on those. Energies have no zero-point terms. Each member has the fastest of its searched reactions, by transition-state theory at 250 °C and 10 Pa, so the sort can change along the series. A product can fall back until its by-product leaves, or until a further step uses it up, which is assumed to take a second. An H atom that splits off an arriving molecule on a metal is assumed not to return. The layer is one packing in a small periodic cell, on an ideal slab, and a missing molecule repeats in every cell. A real layer has a range of gaps, and boundaries and dirt, and can spread aside to make room. A co-reactant can also change it, as by hydrolysing a silane's remaining ligands. So these numbers don't say whether a real film grows. No barrier in a layer has been checked against a measurement. Forty cases on layers were searched again, from another seed and with twice the effort. In r²SCAN+rVV10, 76 bound states moved by 0.06 eV on average (5% of the binding), and three were lower by 0.2 to 0.9 eV. 126 reactions' tops moved by 0.15 eV (13% of their mean distance from the gas's level): 12 were lower by 0.2 to 1.3 eV, and 14 higher by 0.2 to 1.0. So the fastest rate at 250 °C moved over a hundredfold on 17 of 75 faces. Both searches share their potentials and their rules for sites, and can miss the same path. These are calculated steps on ideal slabs, and no forecast of whether or where a film grows, even where the methods agree. A rule that we built on such steps called 22 of 50 published cases of selective deposition rightly (44%), where always saying “no selectivity” gets 25."], "members": [{"member": "AcOH [acetic acid]", "r²SCAN+rVV10": -0.52, "rev-vdW-DF2": -0.47, "optB88-vdW": -0.69, "HSE06-D3(BJ)": -0.56, "ωB97M-V": -0.56}, {"member": "BuSH [butanethiol]", "r²SCAN+rVV10": -0.68, "rev-vdW-DF2": -0.59, "optB88-vdW": -0.85, "HSE06-D3(BJ)": -0.73, "ωB97M-V": -0.76}, {"member": "EtOH [ethanol]", "r²SCAN+rVV10": -0.67, "rev-vdW-DF2": -0.5, "optB88-vdW": -0.81, "HSE06-D3(BJ)": -0.69, "ωB97M-V": -0.75}, {"member": "Hacac [acetylacetone (enol)]", "r²SCAN+rVV10": -0.52, "rev-vdW-DF2": -0.42, "optB88-vdW": -0.66, "HSE06-D3(BJ)": -0.56, "ωB97M-V": -0.58}, {"member": "Si(nPr)(OMe)₃ [trimethoxy(propyl)silane]", "r²SCAN+rVV10": -0.7, "optB88-vdW": -0.9, "HSE06-D3(BJ)": -0.75, "ωB97M-V": -0.73}, {"member": "SiMe₂(NMe₂)₂ [bis(dimethylamino)dimethylsilane]", "r²SCAN+rVV10": -0.92, "rev-vdW-DF2": -0.75, "optB88-vdW": -1.05, "HSE06-D3(BJ)": -1.06, "ωB97M-V": -0.97}, {"member": "SiMe₃(NMe₂) [(dimethylamino)trimethylsilane]", "r²SCAN+rVV10": -0.78, "rev-vdW-DF2": -0.66, "optB88-vdW": -0.97, "HSE06-D3(BJ)": -0.91, "ωB97M-V": -0.85}, {"member": "aniline", "r²SCAN+rVV10": -0.57, "rev-vdW-DF2": -0.31, "optB88-vdW": -0.7, "HSE06-D3(BJ)": -0.54, "ωB97M-V": -0.69}]}, {"quantity": "the energy of the fastest reaction's top on the layer with one molecule missing, from the reactants, in eV", "methods_and_checks": ["Plane-wave PAW DFT on slabs in the DFT code. Learned potentials proposed the structures, r²SCAN+rVV10 converged them, and any other method is a single point on those. Energies have no zero-point terms. Each member has the fastest of its searched reactions, by transition-state theory at 250 °C and 10 Pa, so the sort can change along the series. A product can fall back until its by-product leaves, or until a further step uses it up, which is assumed to take a second. An H atom that splits off an arriving molecule on a metal is assumed not to return. The layer is one packing in a small periodic cell, on an ideal slab, and a missing molecule repeats in every cell. A real layer has a range of gaps, and boundaries and dirt, and can spread aside to make room. A co-reactant can also change it, as by hydrolysing a silane's remaining ligands. So these numbers don't say whether a real film grows. No barrier in a layer has been checked against a measurement. Forty cases on layers were searched again, from another seed and with twice the effort. In r²SCAN+rVV10, 76 bound states moved by 0.06 eV on average (5% of the binding), and three were lower by 0.2 to 0.9 eV. 126 reactions' tops moved by 0.15 eV (13% of their mean distance from the gas's level): 12 were lower by 0.2 to 1.3 eV, and 14 higher by 0.2 to 1.0. So the fastest rate at 250 °C moved over a hundredfold on 17 of 75 faces. Both searches share their potentials and their rules for sites, and can miss the same path. These are calculated steps on ideal slabs, and no forecast of whether or where a film grows, even where the methods agree. A rule that we built on such steps called 22 of 50 published cases of selective deposition rightly (44%), where always saying “no selectivity” gets 25."], "members": [{"member": "AcOH [acetic acid]", "note": "[C₂H₃O₂]* + Ru(tmm)(CO)₃ → [C₂H₃O₂]Ru(tmm)(CO)₂* + CO, where the inhibitor's group is in square brackets. Somewhere on its path other bonds changed too, or an inhibitor was pushed up.", "r²SCAN+rVV10": 1.27, "rev-vdW-DF2": 1.32, "optB88-vdW": 1.01, "HSE06-D3(BJ)": 1.2, "ωB97M-V": 1.07}, {"member": "BuSH [butanethiol]", "note": "O–H* + Ru(tmm)(CO)₃ → O–Ru(CO)₃(tmm·H)*.", "r²SCAN+rVV10": -0.09, "rev-vdW-DF2": 0.06, "optB88-vdW": -0.26, "HSE06-D3(BJ)": -0.02, "ωB97M-V": 0.04}, {"member": "EtOH [ethanol]", "note": "Ru(tmm)(CO)₃ → Ru(tmm)(CO)₂* + CO.", "r²SCAN+rVV10": 1.67, "rev-vdW-DF2": 1.94, "optB88-vdW": 1.48, "HSE06-D3(BJ)": 1.8, "ωB97M-V": 1.5}, {"member": "Hacac [acetylacetone (enol)]", "note": "[C₅H₇O₂]* + Ru(tmm)(CO)₃ → [C₅H₇O₂]Ru(tmm)(CO)₂* + CO, where the inhibitor's group is in square brackets. Somewhere on its path other bonds changed too, or an inhibitor was pushed up.", "r²SCAN+rVV10": 1.64, "rev-vdW-DF2": 1.88, "optB88-vdW": 1.41, "HSE06-D3(BJ)": 1.69, "ωB97M-V": 1.48}, {"member": "Si(nPr)(OMe)₃ [trimethoxy(propyl)silane]", "note": "O–H* + Ru(tmm)(CO)₃ → O–Ru(CO)₃(tmm·H)*, where the product has changes beyond this equation (1 C–O bond formed with the face's O). Somewhere on its path other bonds changed too, or an inhibitor was pushed up.", "r²SCAN+rVV10": 0.81, "rev-vdW-DF2": 0.94, "optB88-vdW": 0.54, "HSE06-D3(BJ)": 1.01, "ωB97M-V": 1.05}, {"member": "SiMe₂(NMe₂)₂ [bis(dimethylamino)dimethylsilane]", "note": "Ru(tmm)(CO)₃ → Ru(tmm)(CO)₂* + CO.", "r²SCAN+rVV10": 0.81, "rev-vdW-DF2": 1.07, "optB88-vdW": 0.62, "HSE06-D3(BJ)": 0.7, "ωB97M-V": 0.75}, {"member": "SiMe₃(NMe₂) [(dimethylamino)trimethylsilane]", "note": "Ru(tmm)(CO)₃ → Ru(tmm)(CO)₂* + CO.", "r²SCAN+rVV10": 1.08, "rev-vdW-DF2": 1.35, "optB88-vdW": 0.95, "HSE06-D3(BJ)": 1.07, "ωB97M-V": 0.9}, {"member": "aniline", "note": "[C₆H₆N]* + Ru(tmm)(CO)₃ → [C₆H₆N]Ru(tmm)(CO)₂* + CO, where the inhibitor's group is in square brackets. Its top is a constrained structure, and no saddle. Somewhere on its path other bonds changed too, or an inhibitor was pushed up.", "r²SCAN+rVV10": 1.95, "rev-vdW-DF2": 2.07, "optB88-vdW": 1.65, "HSE06-D3(BJ)": 1.96, "ωB97M-V": 1.7}]}]}